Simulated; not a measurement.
{"formula": "Ba2Mg12Si7", "space_group": "P-6", "property": "elastic stiffness", "method": {"name": "r²SCAN, from the stresses under strains of about 1% with the atoms relaxed, at 0 K", "program": "dft", "known_error": "In our tests of r²SCAN on semiconductors and insulators without moments, the bulk modulus was typically 6% from the measured one (167 crystals), and the shear modulus 4%, mostly too high (57). The strained cells have tetrahedra with Blöchl's correction."}, "notes": ["The constants are the independent ones, in Voigt's notation, with x along a and y in the plane of a and b.", "The first three moduli are a polycrystal's, as Hill's means of Reuss's and Voigt's bounds, and they give the sound speeds and the Debye temperature. The hydrostatic bulk modulus is a single crystal's, in the limit of zero pressure. The minimum conductivity is Cahill's estimate of what vibrations alone would carry in the same solid fully disordered, at high temperature, and isn't the crystal's.", "An elastically stable crystal can still have unstable vibrations."], "caution": "The crystal's structure or ground state is in some doubt; see the notes after the results.", "structure": {"cell": {"a": 11.01, "c": 4.378}, "sites": [["Ba", "1a", 0, 0, 0], ["Ba", "1d", "1/3", "2/3", 0.5], ["Mg", "3j", 0.0935, 0.3891, 0], ["Mg", "3j", 0.3913, 0.2141, 0], ["Mg", "3k", 0.0506, 0.7616, 0.5], ["Mg", "3k", 0.5436, 0.1187, 0.5], ["Si", "1e", "2/3", "1/3", 0], ["Si", "3j", 0.0771, 0.6318, 0], ["Si", "3k", 0.2615, 0.0414, 0.5]], "relaxed_in": "r²SCAN", "starting_structure": "a guess, made by putting other elements into another crystal's structure, and relaxing or resizing it with learned potentials"}, "values": {"bulk_modulus_GPa": 54.3, "shear_modulus_GPa": 40.4, "young_modulus_GPa": 97.0, "poisson_ratio": 0.2, "elastically_stable": true, "elastic_constants_GPa": {"C11": 113, "C12": 30.1, "C13": 20.4, "C33": 121, "C44": 35.2}, "density_g_per_cm3": 2.76, "hydrostatic_bulk_modulus_GPa": 54.3, "bulk_modulus_bounds_GPa": [54.3, 54.3], "shear_modulus_bounds_GPa": [40.0, 40.7], "universal_anisotropy_index": 0.09, "bulk_over_shear_modulus": 1.34, "young_moduli_along_x_y_z_GPa": [103, 103, 115], "linear_compressibilities_along_x_y_z_per_TPa": [6.11, 6.11, 6.2], "longitudinal_sound_speed_km_per_s": 6.26, "transverse_sound_speed_km_per_s": 3.83, "mean_sound_speed_km_per_s": 4.23, "debye_temperature_K": 450, "minimum_lattice_thermal_conductivity_W_per_m_K": 0.99}, "ground_state": {"method": "r²SCAN", "program": "dft", "energy_above_hull_meV_per_atom": 4, "magnetic_order": "none"}, "notes_on_the_results": {"notes": ["The remaining notes are on the crystal's structure and ground state.", "Learned potentials relaxed some other structures of this formula and put them higher, and DFT didn't calculate them, so one may still be lower.", "In r²SCAN, a gap as narrow as this crystal's is often half the real one, or less."]}, "run_times": {"this_property": ["r²SCAN relaxation in a fixed cell for the elastic constants, 4 runs (21 atoms, 576 k-points): from 25 s (3 steps) to 1.8 min (4 steps) on 16 vCPUs (AMD EPYC), summing to 4.4 min."]}}